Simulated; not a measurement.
{"property": "how strain changes a point defect's energies", "host": "monoclinic ZrO2", "formula": "ZrO2", "defect": "F on a site of O paired with Sc on a site of Zr", "symbol": "F_O–Sc_Zr", "method": "Plane-wave PAW DFT, in a supercell of 144 sites with one k-point away from Γ, Gaussian smearing of 0.01 eV and no symmetry, at 0 K and without vibrations, dispersion or spin–orbit coupling. Each charge starts from its own lowest site, structure and spin, which a search of many sites, rebonded shapes and random moves had found in r²SCAN and HSE06, without strain and with an older build. HSE06 relaxed the atoms to 0.005 eV/Å without strain, and to 0.01 at each strain of the series. DD-r²SCAN, r²SCAN and HSEsol each moved the atoms again, without strain. Each method has its own lattice and elastic constants, and its cutoff's middle is 510 eV in HSE06, 570 eV in DD-r²SCAN, 570 eV in r²SCAN and 570 eV in HSEsol. DD-r²SCAN is a dielectric-dependent global hybrid on r²SCAN, whose 20.6% of exact exchange is the inverse of r²SCAN's optical permittivity. Each relaxed cell was searched for lower electronic states, with an open shell's net spin held. A strained one starts from the unstrained structure and magnetic order, so another form may come lower under strain. Dipoles come from the stress less the perfect supercell's, averaged over the defect's own symmetry. Charged formation energies have Kumagai and Oba's correction, with r²SCAN's static permittivity and its slope in the strain. Their dipoles take the band edge's own slope, in place of the program's estimated offset.", "known_error": "Against measurements, and as a share of their mean size, HSE06 missed the volumes of 12 dopants in Si, Ge, GaAs and diamond by 20% on average, the pressure shifts of 16 levels in Si, Ge, GaAs and InP by 19%, and the traceless dipoles of 6 defects in Si and diamond by 26%, with every clear sign right. Most of those levels' shifts are largely the band's own. No other host was checked, and so no oxide or nitride.", "definitions": "Strain and stress are positive in tension. The conventional cell's a lies along x and its b in the plane of x and y, and tensors are listed as xx, yy, zz, yz, xz and xy. The elastic dipole is minus the formation energy's slope in the strain, with the atoms' chemical potentials fixed. The relaxation volume is that energy's slope in the pressure, where 1 Å³ is 6.24 meV/GPa. It's the crystal's change of volume at a fixed number of sites. An atom's listed neighbours are only its nearest, and may leave out bonds that are over about a tenth longer. A charged defect's values depend on where its electrons go, and have the Fermi level tied to the valence band's top unless they name the conduction band. Where a strain splits either edge, dipoles and slopes take its mean, while the series takes the highest valence state and the lowest conduction one. Under biaxial strain the crystal is a film on the named plane with a free face, and under uniaxial stress a bar along the named direction with free sides, both by linear elasticity. The values hold only for the printed form and its copies under the host's symmetry. Any form on an unlike site or along an unlike bond wasn't strained, though it can lie close in energy and have slopes of the other sign.", "notes": ["All the methods share a supercell and k-point that needn't have the host's symmetry. Where an unpaired electron has nearly equal orbitals to choose from, that can pick one or turn the dipole.", "r²SCAN has no value for the charge +1, since a carrier spread over the supercell."], "host_crystal": {"space_group": "P2_1/c", "a_b_c_Å": {"HSE06": [5.15, 5.197, 5.323], "DD-r²SCAN": [5.135, 5.199, 5.305], "r²SCAN": [5.153, 5.225, 5.33], "HSEsol": [5.11, 5.179, 5.268]}, "β_in_HSE06_degrees": 99.6, "volume_per_atom_Å3": {"HSE06": 11.71, "DD-r²SCAN": 11.65, "r²SCAN": 11.8, "HSEsol": 11.46}, "bulk_modulus_GPa": {"HSE06": 203, "DD-r²SCAN": 185, "r²SCAN": 176, "HSEsol": 183}, "elastic_constants_in_HSE06_GPa": {"C11": 344, "C12": 177, "C13": 107, "C15": 45, "C22": 393, "C23": 170, "C25": -6, "C33": 293, "C35": 1, "C44": 87, "C46": -10, "C55": 92, "C66": 130}, "band_gap_eV": {"HSE06": 5.3, "DD-r²SCAN": 6.02, "r²SCAN": 4.15, "HSEsol": 5.23}, "gap_under_pressure_meV_per_GPa": {"HSE06": -3.6, "DD-r²SCAN": 1.9, "r²SCAN": 0.8, "HSEsol": 6.7}, "dipole_to_add_per_unit_charge_for_the_conduction_band_in_HSE06_eV": [0.1, 3.7, -3.5, 0.0, -2.1, 0.0]}, "states": [{"charge": 1, "net_spin_μB": 1, "structure_in_HSE06": {"point_group_within_0.04_Å": "1", "in_words": "One Sc has 6 O at 2.08 to 2.21 Å and 1 F at 2.18 Å, and lies 0.21 Å from a site of Zr, which in the perfect crystal has 7 neighbours at a mean 2.15 Å. One F has 2 Zr at 2.17 to 2.29 Å, 1 Sc at 2.18 Å and 2 O at 2.53 to 2.58 Å, and lies on a site of O, which in the perfect crystal has 3 neighbours at a mean 2.08 Å. The largest moments, in μB, are 0.78 on O.", "nearest_atoms_Å": ["Sc 0.72 0.72 -0.38", "F -0.74 -0.69 0.41", "O 2.16 -0.44 -1.32", "O 1.66 2.24 -1.54", "O 1.25 2.17 1.09", "O -1.08 1.86 -0.63", "O -0.24 -0.02 -2.15", "Zr -2.48 -1.96 0.09", "O 1.60 -0.39 1.32", "Zr 0.12 -1.50 2.37", "O -1.61 -2.57 1.94"]}, "Bader_charges_and_volumes_in_HSE06": "Sc +2.19 e and 8.2 Å³; F -0.82 e and 12.1 Å³; the perfect host's O -1.36 e and 12.7 Å³; the perfect host's Zr +2.73 e and 9.8 Å³", "elastic_dipole_eV": {"HSE06": [0.3, 0.2, 1.3, -0.1, 0.7, -0.2], "DD-r²SCAN": [-1.1, 0.3, -0.1, 0.0, 0.6, -0.7], "HSEsol": [-1.3, 0.0, -0.6, -0.3, 0.7, -0.4]}, "relaxation_volume_Å3": {"HSE06": 0.5, "DD-r²SCAN": -0.6, "HSEsol": -1.0}, "relaxation_volume_with_the_Fermi_level_at_the_conduction_band_Å3": {"HSE06": -0.1, "DD-r²SCAN": -0.3, "HSEsol": 0.1}, "slopes_of_the_formation_energy": {"meV_per_%_of_biaxial_strain": {"(0 0 1)": {"HSE06": 11, "DD-r²SCAN": 10, "HSEsol": 9}}, "meV_per_%_of_strain_under_uniaxial_stress": {"[1 0 0]": {"HSE06": 3, "DD-r²SCAN": 16, "HSEsol": 17}}}}, {"charge": 0, "net_spin_μB": 0, "structure_in_HSE06": {"point_group_within_0.1_Å": "1", "in_words": "One Sc has 6 O at 2.05 to 2.32 Å and 1 F at 2.19 Å, and lies 0.15 Å from a site of Zr, which in the perfect crystal has 7 neighbours at a mean 2.15 Å. One F has 2 Zr at 2.15 to 2.27 Å, 1 Sc at 2.19 Å and 2 O at 2.52 to 2.55 Å, and lies on a site of O, which in the perfect crystal has 3 neighbours at a mean 2.08 Å.", "nearest_atoms_Å": ["Sc 0.64 0.80 -0.38", "F -0.66 -0.77 0.41", "O -1.14 1.80 -0.60", "O 1.71 2.26 -1.53", "O 1.28 2.20 1.11", "O -0.19 -0.01 -2.16", "Zr -2.43 -1.96 0.11", "O 2.19 -0.42 -1.30", "Zr 0.18 -1.50 2.38", "O 1.64 -0.38 1.35", "O -1.56 -2.57 1.97"]}, "Bader_charges_and_volumes_in_HSE06": "Sc +2.19 e and 8.3 Å³; F -0.82 e and 11.9 Å³", "elastic_dipole_eV": {"HSE06": [0.2, -1.6, -0.3, -0.7, 0.3, 1.9], "DD-r²SCAN": [0.0, -2.0, -0.3, -0.6, 0.2, 1.9], "r²SCAN": [-0.1, -2.0, -0.4, -0.5, 0.2, 1.8], "HSEsol": [0.1, -1.9, -0.1, -0.6, 0.1, 1.9]}, "relaxation_volume_Å3": {"HSE06": -0.3, "DD-r²SCAN": -0.2, "r²SCAN": -0.3, "HSEsol": -0.1}, "slopes_of_the_formation_energy": {"meV_per_%_of_biaxial_strain": {"(0 0 1)": {"HSE06": 13, "DD-r²SCAN": 18, "r²SCAN": 18, "HSEsol": 18}}, "meV_per_%_of_strain_under_uniaxial_stress": {"[1 0 0]": {"HSE06": -7, "DD-r²SCAN": -8, "r²SCAN": -7, "HSEsol": -8}}}}], "levels": [{"transition": "(+1/0)", "above_the_valence_band_eV": {"HSE06": 0.32, "DD-r²SCAN": 0.74, "HSEsol": 0.26}, "growth_of_its_distance_from_the_valence_band_meV_per_GPa": {"HSE06": -5, "DD-r²SCAN": 2, "HSEsol": 6}, "growth_of_its_distance_from_the_conduction_band_meV_per_GPa": {"HSE06": 1, "DD-r²SCAN": -1, "HSEsol": 1}}], "agreement_of_the_methods": "Each of the defect's volumes and slopes has 3 to 4 methods. Of the 6 that aren't close to zero, they differ on the sign of 2 (the volume of the charge +1 and the shift of (+1/0) from the valence band), and their range is a median 56% of the largest size. They differ on the order of the charges' volumes.", "series_in_HSE06": {"hydrostatic_pressure": {"volume_change_%": [-1.5, 0.0, 1.5], "pressure_GPa": [2.91, 0.0, -3.05], "band_gap_eV": [5.294, 5.296, 5.311], "charge_+1": {"change_in_formation_energy_meV": [-1, 0, -15], "the_same_at_the_conduction_band_meV": [-3, 0, -1], "mean_distance_from_Sc_to_its_6_nearest_O_Å": [2.132, 2.143, 2.154], "mean_distance_from_F_to_its_2_nearest_Zr_Å": [2.221, 2.232, 2.241]}, "charge_0": {"change_in_formation_energy_meV": [-4, 0, 6], "mean_distance_from_Sc_to_its_5_nearest_O_Å": [2.121, 2.128, 2.136], "mean_distance_from_F_to_its_2_nearest_Zr_Å": [2.203, 2.211, 2.221]}, "(+1/0)_above_the_valence_band_eV": [0.32, 0.324, 0.345]}, "biaxial_strain_on_(0 0 1)": {"strain_%": [-2.0, -1.0, 0.0, 1.0, 2.0], "stress_GPa": [-8.19, -4.09, 0.0, 3.97, 7.74], "volume_change_per_unit_strain": 1.05, "band_gap_eV": [5.553, 5.396, 5.296, 5.226, 5.17], "rise_of_the_valence_top_beyond_its_mean_slope_meV": [-42, -12, 0, -10, -36], "charge_+1": {"change_in_formation_energy_meV": [-71, -24, 0, -1, -22], "the_same_at_the_conduction_band_meV": [186, 76, 0, -71, -149], "mean_distance_from_Sc_to_its_6_nearest_O_Å": [2.133, 2.138, 2.143, 2.148, 2.153], "mean_distance_from_F_to_its_2_nearest_Zr_Å": [2.236, 2.234, 2.232, 2.229, 2.227]}, "charge_0": {"change_in_formation_energy_meV": [-32, -14, 0, 9, 10], "mean_distance_from_Sc_to_its_5_nearest_O_Å": [2.109, 2.118, 2.128, 2.137, 2.146], "mean_distance_from_F_to_its_2_nearest_Zr_Å": [2.212, 2.211, 2.211, 2.212, 2.21]}, "(+1/0)_above_the_valence_band_eV": [0.362, 0.333, 0.324, 0.333, 0.357]}, "uniaxial_stress_along_[1 0 0]": {"strain_%": [-1.0, 0.0, 1.0], "stress_GPa": [-2.3, 0.0, 2.43], "volume_change_per_unit_strain": 0.47, "band_gap_eV": [5.296, 5.296, 5.285], "charge_+1": {"change_in_formation_energy_meV": [-8, 0, -2], "the_same_at_the_conduction_band_meV": [-8, 0, -13], "mean_distance_from_Sc_to_its_6_nearest_O_Å": [2.141, 2.143, 2.145], "mean_distance_from_F_to_its_2_nearest_Zr_Å": [2.23, 2.232, 2.233]}, "charge_0": {"change_in_formation_energy_meV": [6, 0, -7], "mean_distance_from_Sc_to_its_5_nearest_O_Å": [2.126, 2.128, 2.13], "mean_distance_from_F_to_its_2_nearest_Zr_Å": [2.212, 2.211, 2.212]}, "(+1/0)_above_the_valence_band_eV": [0.338, 0.324, 0.319]}}, "run_times": ["HSE06 relaxation and search for lower states of the perfect supercell, in the DFT code (144 atoms): 37 s on one H200.", "HSE06 relaxation and search for lower states, in the DFT code, 2 runs (144 atoms): 41 to 47 s each on one H100.", "HSE06 relaxations and searches for lower states under strain of the perfect supercell, in the DFT code, 2 runs (144 atoms): 54 to 107 s each on one H100.", "HSE06 relaxations and searches for lower states under strain of the perfect supercell, in the DFT code (144 atoms): 51 s on one H200.", "HSE06 relaxations and searches for lower states under strain, in the DFT code, 2 runs (144 atoms): 221 to 262 s each on one H100.", "DD-r²SCAN relaxation and search for lower states of the perfect supercell, in the DFT code (144 atoms): 49 s on one H200.", "DD-r²SCAN relaxation and search for lower states, in the DFT code, 2 runs (144 atoms): 44 to 67 s each on one H100.", "r²SCAN relaxation and search for lower states of the perfect supercell, in the DFT code (144 atoms): 147 s on 8 vCPUs (AMD EPYC).", "r²SCAN relaxation and search for lower states, in the DFT code, 2 runs (144 atoms): 299 to 733 s each on 8 vCPUs (AMD EPYC 9755).", "HSEsol relaxation and search for lower states of the perfect supercell, in the DFT code (144 atoms): 46 s on one H200.", "HSEsol relaxation and search for lower states, in the DFT code, 2 runs (144 atoms): 46 to 58 s each on one H100."]}